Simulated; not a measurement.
{"material": "Pbcn BiVO₄(010) on Pnma YScO₃(110)", "family": "junctions of semiconductors and insulators", "design": {"substrate": "YScO3", "film": "BiVO4 Pbcn", "fit": 1}, "method": "One abrupt interface between two stoichiometric slabs in vacuum, at 0 K, with the film strained to the substrate. Indices are on the axes of each space group's standard setting. Each crystal was relaxed beforehand in r²SCAN+rVV10 in VASP. The learned potential PET-MAD ranked its faces and endings, and with D3 chose the arrangement, and but for magnetic metals and some other magnets set the film's thinning and inner displacements and each slab's far face, which DFT holds as they are. r²SCAN+rVV10 in our DFT code (PAW, 480 eV, dipole correction) relaxed up to 6 Å on each side of the interface, and the same atoms of each slab alone, for up to three pairs of endings. The values are those of the pair with the highest work of separation less the cost of its two cuts, which is the potential's less what the bare slabs gain in DFT. Band edges are those of the unstrained bulk crystals in HSE06, plus any spin–orbit shift from r²SCAN in VASP, lined up by the atoms' potentials in each slab's middle, and followed to the interface along any field there.", "check_against_measurements": {"summary": "The valence offsets were compared with published measurements on 103 pairs, whatever face was measured, and the conduction offsets on 40, many of them derived from measured gaps. They were 0.91 and 0.93 eV off (root mean square). Half of the valence offsets were within 0.38 eV, but 19 missed by over 1 eV, and the worst by 3.9 eV. Sorted afterwards, those with a face that is said to be made neutral by a partly filled plane, or with a warning of a field, did no better than predicting no change, and those with a gap of over 6 eV were about 1.2 eV off. The work and the dipole are unchecked. About a fifth of the library was added after this comparison: most of its magnets, ordered alloys and semimetals, every crystal of over 24 atoms, and those with Pr, Nd or a noble gas.", "properties": {"valence offset": {"bar": "missed, with a mean error in a change of 0.92 eV, against a bar of 0.35 and 1.76 for predicting no change", "least_change_taken_as_resolved": "0.95 eV"}, "conduction offset": {"bar": "missed, with a mean error in a change of 0.70 eV, against a bar of 0.35 and 1.42 for predicting no change", "least_change_taken_as_resolved": "0.95 eV"}}}, "warnings": ["Nothing tests how far the two crystals would react in time, or whether this interface could be grown. Other faces, endings or oxygen contents can give very different values."], "caution": "Some of these results are doubtful; see the notes after them.", "substrate": {"formula": "YScO3", "space_group": "Pnma", "lattice_lengths_A": [5.715, 7.888, 5.417], "face": "(110)", "cells_in_the_ending": 1, "outer_planes_before_relaxing": "O₂, YO at 0.7 Å, Sc₂ at 1.4 Å, YO at 2.1 Å (the cut goes through a plane of YO₃, and leaves it partly filled, with O₂)", "on_the_relaxed_bare_face": "each element's outermost atom lies at a depth of 0.0 Å for O, 0.5 Å for Y and 1.2 Å for Sc", "hse06_gap_eV": 6.3, "r2scan_rvv10_gap_without_spin_orbit_coupling_eV": 5.03, "spin_orbit_coupling_included": true, "bare_ionisation_energy_eV": 7.58, "bare_electron_affinity_eV": 1.27}, "film": {"formula": "BiVO4", "space_group": "Pbcn", "lattice_lengths_A": [5.014, 11.925, 5.257], "face": "(010)", "cells_in_the_ending": 1, "outer_planes_before_relaxing": "O₂, BiV at 1.0 Å, O₂ at 1.9 Å, O₂ at 2.7 Å", "on_the_relaxed_bare_face": "each element's outermost atom lies at a depth of 0.0 Å for O, 0.9 Å for V and 1.0 Å for Bi", "note": "The lattice lengths are the unstrained crystal's, and the bare levels the strained film's.", "hse06_gap_eV": 3.55, "r2scan_rvv10_gap_without_spin_orbit_coupling_eV": 2.7, "spin_orbit_coupling_included": true, "bare_ionisation_energy_eV": 8.21, "bare_electron_affinity_eV": 4.66}, "fit": "2 cells of BiVO₄(010) on 1 of YScO₃(110), with [001] along [001], in 52.8 Å² and 176 atoms; the film is strained by +3.0% and −2.9% in the plane and +0.5% along its normal", "values": {"valence_offset_eV": -0.31, "conduction_offset_eV": -3.06, "work_of_separation_J_per_m2": 1.37, "shortest_distance_across_A": 2.19, "interface_dipole_eV": 0.32, "alignment": "staggered (type II), with the lower conduction edge in BiVO₄ and the higher valence edge in YScO₃"}, "standard_errors": {"work_of_separation_J_per_m2": 0.07, "valence_offset_eV": 0.17, "conduction_offset_eV": 0.17, "interface_dipole_eV": 1.03, "shortest_distance_across_A": 0.01}, "definitions": {"valence_offset_eV": "The film's valence edge less the substrate's.", "conduction_offset_eV": "The film's conduction edge less the substrate's.", "work_of_separation_J_per_m2": "The energy to part the interface into two relaxed slabs, with the film still strained.", "shortest_distance_across_A": "The shortest distance between an atom of the substrate and one of the film.", "interface_dipole_eV": "How far joining raises the film's levels against the substrate's, from where a common vacuum level puts them.", "standard_errors": "Rough allowances for tied endings, a field in a slab, charge in r²SCAN's bands or a semimetal's gap on the k-mesh. They aren't statistical, and leave out the method's own error."}, "search": ["the learned potential PET-MAD, with D3's dispersion, relaxed 32 placings of 2 pairs of endings, and has a work of separation of 1.46 J/m² for this one", "YScO₃ ends, before relaxing and in one cell of its face, in O₂, YO at 0.7 Å, Sc₂ at 1.4 Å, YO at 2.1 Å (the cut goes through a plane of YO₃, and leaves it partly filled, with O₂)", "BiVO₄ ends, before relaxing and in one cell of its face, in O₂, BiV at 1.0 Å, O₂ at 1.9 Å, O₂ at 2.7 Å"], "other_endings": ["in the same DFT with YScO₃ ending in Y, O₂ at 0.5 Å, O at 0.9 Å, Sc₂ at 1.5 Å (the cut goes through a plane of YO₃, and leaves it partly filled, with O₂), which ranks 0.04 J/m² behind: valence offset +0.04 eV, conduction offset −2.72 eV, dipole +2.39 eV and work of separation 1.23 J/m², with a bare ionisation energy of 5.86 eV for YScO₃ and O–Sc nearest across (its joined cell's furthest atom, of Y, moved 0.99 Å)", "another pair of endings ties with the first, in this ranking or in the potential's alone, so its values could have come first"], "bonding": "shortest distance across 2.19 Å (O–Sc, the film's atom first); contacts within 1.17 times their covalent radii and 0.7 Å of both atoms' shortest: O–Sc 5.7 per nm² at 2.19–2.46 Å, O–Y 7.6 per nm² at 2.21–2.78 Å, Bi–O 5.7 per nm² at 2.23–2.32 Å, V–Y 1.9 per nm² at 3.17 Å", "structure": {"cell_A": [[5.417, 0.0, 0.0], [0.0, 9.741, 0.0], [0.0, 0.0, 56.0]], "symbols": "O O Y O Sc Sc O Y O O O O Y O Sc Sc O Y O O O O Y O Sc Sc O Y O O O O Y O Sc Sc O Y O O O O Y O Sc Sc O Y O O O O Y O Sc Sc O Y O O O O Y O Sc Sc O Y O O O O Y O Sc Sc O Y O O O O Bi V O O O O V Bi O O O O Bi V O O O O V Bi O O O O Bi V O O O O V Bi O O O O Bi V O O O O V Bi O O O O Bi V O O O O V Bi O O O O Bi V O O O O V Bi O O O O Bi V O O O O V Bi O O O O Bi V O O O O V Bi O O", "substrate_atoms": 80, "positions_from_the_learned_potential_A": [[0.7, 5.64, 6.88], [3.44, 7.28, 7.41], [2.66, 5.24, 7.44], [3.9, 3.23, 7.59], [2.57, 2.07, 8.41], [5.25, 6.8, 8.13], [1.34, 0.5, 8.63], [2.68, 8.5, 9.11], [1.79, 3.79, 9.1], [4.27, 5.47, 9.36], [1.55, 6.61, 9.46], [4.78, 8.32, 9.62], [5.09, 3.46, 9.52], [3.81, 1.44, 9.83], [0.12, 0.33, 10.38], [2.6, 5.18, 10.56], [1.7, 8.98, 11.12], [0.08, 7.03, 11.35], [0.75, 2.13, 11.28], [3.72, 3.71, 11.57], [1.01, 5.01, 11.8], [3.38, 6.6, 11.9], [2.85, 1.66, 11.94], [4.4, 9.49, 12.19], [2.71, 8.38, 12.79], [0.0, 3.51, 12.79], [1.03, 7.31, 13.37], [2.61, 5.32, 13.66], [2.01, 0.43, 13.69], [4.39, 2.05, 13.9], [1.68, 3.3, 14.0], [4.71, 4.92, 14.22], [5.31, 0.02, 14.25], [3.73, 7.78, 14.53], [0.0, 6.71, 15.11], [2.71, 1.84, 15.11], [1.68, 5.63, 15.69], [0.1, 3.65, 15.97], [0.7, 8.49, 16.0], [3.73, 0.37, 16.22], [1.03, 1.62, 16.31], [3.41, 3.24, 16.53], [2.81, 8.09, 16.56], [4.39, 6.11, 16.84], [2.71, 5.03, 17.42], [0.0, 0.16, 17.42], [1.03, 3.95, 18.0], [2.61, 1.97, 18.28], [2.01, 6.82, 18.32], [4.39, 8.44, 18.53], [1.68, 9.68, 18.63], [4.71, 1.56, 18.84], [5.31, 6.41, 18.87], [3.73, 4.43, 19.16], [0.0, 3.35, 19.74], [2.71, 8.22, 19.74], [1.68, 2.27, 20.31], [0.1, 0.34, 20.66], [0.72, 5.16, 20.59], [3.78, 6.74, 20.76], [1.03, 8.05, 20.94], [3.39, 9.63, 21.15], [2.82, 4.73, 21.17], [4.42, 2.77, 21.48], [2.75, 1.69, 22.1], [0.01, 6.57, 21.96], [1.02, 0.65, 22.74], [2.54, 8.44, 22.99], [2.02, 3.45, 22.9], [4.44, 5.1, 23.14], [1.71, 6.34, 23.16], [4.68, 7.98, 23.4], [5.37, 3.04, 23.6], [3.8, 1.06, 23.72], [5.31, 9.73, 24.39], [2.7, 4.85, 24.3], [1.55, 8.67, 24.98], [5.41, 6.52, 24.94], [1.01, 4.58, 25.31], [3.41, 6.07, 25.75], [1.15, 4.45, 49.12], [3.41, 5.98, 49.12], [4.98, 7.63, 48.13], [2.28, 5.21, 48.18], [3.19, 3.95, 47.26], [1.37, 6.45, 47.24], [4.11, 6.47, 46.39], [0.45, 3.93, 46.38], [4.99, 5.2, 45.52], [2.28, 7.64, 45.46], [0.67, 5.94, 44.5], [3.89, 4.47, 44.5], [3.37, 6.88, 43.16], [1.19, 3.54, 43.17], [4.98, 5.21, 42.25], [2.28, 7.64, 42.13], [1.4, 6.41, 41.24], [3.16, 4.02, 41.25], [0.45, 4.02, 40.42], [4.11, 6.41, 40.43], [4.99, 7.64, 39.54], [2.27, 5.21, 39.43], [3.89, 3.54, 38.51], [0.66, 6.88, 38.51], [1.2, 4.49, 37.17], [3.36, 5.93, 37.17], [4.98, 7.64, 36.24], [2.28, 5.21, 36.11], [3.19, 3.95, 35.24], [1.36, 6.45, 35.23], [4.07, 6.44, 34.45], [0.48, 3.96, 34.44], [4.99, 5.21, 33.57], [2.28, 7.64, 33.44], [0.65, 5.93, 32.51], [3.91, 4.48, 32.51], [3.48, 6.94, 31.05], [1.08, 3.44, 31.11], [4.82, 5.09, 30.29], [2.27, 7.56, 30.03], [1.34, 6.22, 29.51], [3.11, 3.84, 29.25], [0.19, 3.62, 27.81], [4.06, 6.28, 28.48], [4.79, 7.67, 27.73], [2.13, 5.11, 27.32], [3.85, 3.4, 25.52], [0.74, 6.89, 26.99], [1.15, 9.32, 49.12], [3.41, 1.1, 49.12], [4.98, 2.76, 48.13], [2.28, 0.34, 48.18], [3.19, 8.82, 47.26], [1.37, 1.58, 47.24], [4.11, 1.6, 46.39], [0.45, 8.8, 46.38], [4.99, 0.33, 45.52], [2.28, 2.77, 45.46], [0.67, 1.07, 44.5], [3.89, 9.34, 44.5], [3.37, 2.0, 43.16], [1.19, 8.41, 43.17], [4.98, 0.34, 42.25], [2.28, 2.77, 42.13], [1.4, 1.54, 41.24], [3.16, 8.89, 41.25], [0.45, 8.89, 40.42], [4.11, 1.54, 40.43], [4.99, 2.77, 39.54], [2.27, 0.34, 39.43], [3.89, 8.41, 38.51], [0.66, 2.01, 38.51], [1.2, 9.36, 37.17], [3.36, 1.06, 37.17], [4.98, 2.77, 36.24], [2.28, 0.34, 36.11], [3.19, 8.82, 35.24], [1.36, 1.58, 35.23], [4.07, 1.57, 34.45], [0.48, 8.83, 34.44], [4.99, 0.34, 33.57], [2.28, 2.77, 33.44], [0.65, 1.06, 32.51], [3.91, 9.36, 32.51], [3.37, 2.02, 31.24], [1.33, 8.53, 31.11], [5.26, 0.36, 30.39], [2.25, 2.66, 30.16], [1.44, 1.35, 29.32], [3.01, 8.54, 28.75], [0.26, 8.72, 28.7], [3.89, 1.47, 27.52], [4.84, 2.61, 26.68], [2.32, 9.69, 26.92], [4.25, 8.64, 26.32], [0.49, 1.68, 25.61]], "relaxed_positions_A": [[0.7, 5.64, 6.88], [3.44, 7.28, 7.41], [2.66, 5.24, 7.44], [3.9, 3.23, 7.59], [2.57, 2.07, 8.41], [5.25, 6.8, 8.13], [1.34, 0.5, 8.63], [2.68, 8.5, 9.11], [1.79, 3.79, 9.1], [4.27, 5.47, 9.36], [1.55, 6.61, 9.46], [4.78, 8.32, 9.62], [5.09, 3.46, 9.52], [3.81, 1.44, 9.83], [0.12, 0.33, 10.38], [2.6, 5.18, 10.56], [1.7, 8.98, 11.12], [0.08, 7.03, 11.35], [0.75, 2.13, 11.28], [3.72, 3.71, 11.57], [1.01, 5.01, 11.8], [3.38, 6.6, 11.9], [2.85, 1.66, 11.94], [4.4, 9.49, 12.19], [2.71, 8.38, 12.79], [0.0, 3.51, 12.79], [1.03, 7.31, 13.37], [2.61, 5.32, 13.66], [2.01, 0.43, 13.69], [4.39, 2.05, 13.9], [1.68, 3.3, 14.0], [4.71, 4.92, 14.22], [5.31, 0.02, 14.25], [3.73, 7.78, 14.53], [0.0, 6.71, 15.11], [2.71, 1.84, 15.11], [1.68, 5.63, 15.69], [0.1, 3.65, 15.97], [0.7, 8.49, 16.0], [3.73, 0.37, 16.22], [1.03, 1.62, 16.31], [3.41, 3.24, 16.53], [2.81, 8.09, 16.56], [4.39, 6.11, 16.84], [2.71, 5.03, 17.42], [0.0, 0.16, 17.42], [1.03, 3.95, 18.0], [2.61, 1.97, 18.28], [2.01, 6.82, 18.32], [4.39, 8.44, 18.53], [1.68, 9.68, 18.63], [4.71, 1.56, 18.84], [5.31, 6.41, 18.87], [3.73, 4.43, 19.16], [0.0, 3.35, 19.74], [2.71, 8.22, 19.74], [1.68, 2.28, 20.33], [0.1, 0.34, 20.64], [0.72, 5.16, 20.6], [3.77, 6.74, 20.78], [1.03, 8.06, 20.96], [3.39, 9.64, 21.16], [2.81, 4.73, 21.16], [4.42, 2.77, 21.5], [2.75, 1.69, 22.1], [0.01, 6.57, 21.95], [1.01, 0.65, 22.75], [2.54, 8.44, 22.98], [2.02, 3.46, 22.91], [4.45, 5.1, 23.17], [1.71, 6.34, 23.17], [4.67, 7.99, 23.41], [5.38, 3.03, 23.6], [3.78, 1.07, 23.75], [5.31, 9.73, 24.38], [2.7, 4.86, 24.28], [1.54, 8.65, 24.99], [5.41, 6.53, 24.93], [1.01, 4.57, 25.32], [3.4, 6.07, 25.77], [1.14, 4.43, 49.11], [3.4, 5.95, 49.11], [4.97, 7.61, 48.12], [2.27, 5.18, 48.17], [3.17, 3.92, 47.25], [1.36, 6.43, 47.23], [4.1, 6.45, 46.38], [0.43, 3.9, 46.37], [4.98, 5.18, 45.51], [2.26, 7.61, 45.45], [0.66, 5.92, 44.49], [3.88, 4.45, 44.49], [3.35, 6.85, 43.15], [1.17, 3.51, 43.16], [4.96, 5.19, 42.24], [2.26, 7.62, 42.12], [1.38, 6.39, 41.23], [3.14, 4.0, 41.24], [0.43, 4.0, 40.41], [4.09, 6.38, 40.42], [4.97, 7.62, 39.54], [2.26, 5.19, 39.42], [3.88, 3.51, 38.5], [0.64, 6.85, 38.5], [1.19, 4.46, 37.16], [3.34, 5.91, 37.16], [4.97, 7.62, 36.23], [2.27, 5.18, 36.1], [3.17, 3.93, 35.23], [1.35, 6.42, 35.22], [4.06, 6.42, 34.44], [0.47, 3.93, 34.43], [4.97, 5.18, 33.56], [2.26, 7.62, 33.43], [0.63, 5.91, 32.5], [3.89, 4.46, 32.5], [3.48, 6.92, 31.04], [1.09, 3.42, 31.15], [4.81, 5.05, 30.25], [2.27, 7.52, 30.02], [1.36, 6.18, 29.5], [3.13, 3.8, 29.29], [0.17, 3.63, 27.85], [4.06, 6.25, 28.48], [4.78, 7.64, 27.72], [2.12, 5.07, 27.3], [3.84, 3.4, 25.55], [0.73, 6.86, 26.99], [1.14, 9.3, 49.11], [3.4, 1.08, 49.11], [4.97, 2.74, 48.12], [2.27, 0.31, 48.17], [3.17, 8.79, 47.25], [1.36, 1.56, 47.23], [4.1, 1.58, 46.38], [0.43, 8.77, 46.37], [4.98, 0.31, 45.51], [2.26, 2.74, 45.45], [0.66, 1.05, 44.49], [3.88, 9.32, 44.49], [3.35, 1.98, 43.15], [1.17, 8.38, 43.16], [4.96, 0.32, 42.24], [2.26, 2.75, 42.12], [1.38, 1.52, 41.23], [3.14, 8.87, 41.24], [0.43, 8.87, 40.41], [4.09, 1.51, 40.42], [4.97, 2.75, 39.54], [2.26, 0.32, 39.42], [3.88, 8.38, 38.5], [0.64, 1.98, 38.5], [1.19, 9.33, 37.16], [3.34, 1.04, 37.16], [4.97, 2.75, 36.23], [2.27, 0.31, 36.1], [3.17, 8.8, 35.23], [1.35, 1.55, 35.22], [4.06, 1.55, 34.44], [0.47, 8.8, 34.43], [4.97, 0.31, 33.56], [2.26, 2.75, 33.43], [0.63, 1.04, 32.5], [3.89, 9.33, 32.5], [3.33, 1.98, 31.3], [1.32, 8.49, 31.1], [5.27, 0.3, 30.37], [2.25, 2.63, 30.2], [1.43, 1.32, 29.34], [2.99, 8.5, 28.72], [0.26, 8.68, 28.69], [3.89, 1.47, 27.53], [4.84, 2.6, 26.7], [2.32, 9.67, 26.89], [4.25, 8.64, 26.32], [0.5, 1.68, 25.64]], "largest_force_eV_per_A": 0.05}, "notes_on_the_results": {"known_limit": "Pbcn BiVO₄'s gap here, which adds spin–orbit shifts from r²SCAN in VASP to HSE06's edges at a set of k-points, is probably wider than HSE06's own. ", "warnings": ["YScO₃'s bare levels, and so the dipole, are those of its partly filled plane, and may be far from a real surface's. So may the line-up, where the crystals hardly bond."]}, "run_times": ["structure search with the learned potential PET-MAD and D3 (176 atoms): 653 s on 16 vCPUs (AMD EPYC).", "r²SCAN+rVV10 potentials and edges of a bulk crystal in our DFT code, 2 runs (20 to 24 atoms): 9 to 13 s each on 16 vCPUs (AMD EPYC).", "HSE06 band edges of a bulk crystal in our DFT code, 2 runs (20 to 24 atoms): 12 to 14 s each on 60 vCPUs (AMD EPYC).", "r²SCAN+rVV10 relaxation of a slab in our DFT code, 5 runs (80 to 176 atoms): 41 to 1,514 s each on 16 vCPUs (AMD EPYC, Intel Xeon).", "r²SCAN+rVV10 single point of a slab in our DFT code, 5 runs (80 to 176 atoms): 23 to 348 s each on 16 vCPUs (AMD EPYC, Intel Xeon)."]}